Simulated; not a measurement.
{"material": "P2₁/m HfS₃(001) on R-3 CaMgC₂O₆(21-34)", "family": "junctions of semiconductors and insulators", "design": {"substrate": "CaMgC2O6", "film": "HfS3", "fit": 1}, "method": "One abrupt interface between two stoichiometric slabs in vacuum, at 0 K, with the film strained to the substrate. Indices are on the axes of each space group's standard setting. Each crystal was relaxed beforehand in r²SCAN+rVV10 in VASP. The learned potential PET-MAD ranked its faces and endings, and with D3 chose the arrangement, and but for magnetic metals and some other magnets set the film's thinning and inner displacements and each slab's far face, which DFT holds as they are. r²SCAN+rVV10 in our DFT code (PAW, 480 eV, dipole correction) relaxed up to 6 Å on each side of the interface, and the same atoms of each slab alone, for up to three pairs of endings. The values are those of the pair with the highest work of separation less the cost of its two cuts, which is the potential's less what the bare slabs gain in DFT. Band edges are those of the unstrained bulk crystals in HSE06, plus any spin–orbit shift from r²SCAN in VASP, lined up by the atoms' potentials in each slab's middle, and followed to the interface along any field there.", "check_against_measurements": {"summary": "The valence offsets were compared with published measurements on 103 pairs, whatever face was measured, and the conduction offsets on 40, many of them derived from measured gaps. They were 0.91 and 0.93 eV off (root mean square). Half of the valence offsets were within 0.38 eV, but 19 missed by over 1 eV, and the worst by 3.9 eV. Sorted afterwards, those with a face that is said to be made neutral by a partly filled plane, or with a warning of a field, did no better than predicting no change, and those with a gap of over 6 eV were about 1.2 eV off. The work and the dipole are unchecked. About a fifth of the library was added after this comparison: most of its magnets, ordered alloys and semimetals, every crystal of over 24 atoms, and those with Pr, Nd or a noble gas.", "properties": {"valence offset": {"bar": "missed, with a mean error in a change of 0.92 eV, against a bar of 0.35 and 1.76 for predicting no change", "least_change_taken_as_resolved": "0.95 eV"}, "conduction offset": {"bar": "missed, with a mean error in a change of 0.70 eV, against a bar of 0.35 and 1.42 for predicting no change", "least_change_taken_as_resolved": "0.95 eV"}}}, "known_limit": "Our DFT code often warns that a k-mesh, which is shifted off Γ, lacks the crystal's symmetry. For 107 bulk crystals with that warning, the HSE06 gaps were within 0.1 eV of VASP's. Its effect on the slabs is untested.", "warnings": ["Nothing tests how far the two crystals would react in time, or whether this interface could be grown. Other faces, endings or oxygen contents can give very different values."], "caution": "Some of these results are doubtful; see the notes after them.", "substrate": {"formula": "CaMgC2O6", "space_group": "R-3", "lattice_lengths_A": [4.799, 4.799, 15.788], "face": "(21-34)", "cells_in_the_ending": 1, "outer_planes_before_relaxing": "O₂, CaMgCO at 1.0 Å, CO at 1.3 Å, O₂ at 1.6 Å", "on_the_relaxed_bare_face": "each element's outermost atom lies at a depth of 0.0 Å for O, 0.6 Å for C, 0.7 Å for Mg and 0.9 Å for Ca", "hse06_gap_eV": 7.2, "r2scan_rvv10_gap_without_spin_orbit_coupling_eV": 5.84, "spin_orbit_coupling_included": false, "bare_ionisation_energy_eV": 8.22, "bare_electron_affinity_eV": 1.02}, "film": {"formula": "HfS3", "space_group": "P2_1/m", "lattice_lengths_A": [5.096, 3.591, 8.996], "face": "(001)", "cells_in_the_ending": 1, "outer_planes_before_relaxing": "S₂, Hf at 1.6 Å, S at 2.5 Å", "on_the_relaxed_bare_face": "each element's outermost atom lies at a depth of 0.0 Å for S and 1.5 Å for Hf", "note": "The lattice lengths are the unstrained crystal's, and the bare levels the strained film's.", "hse06_gap_eV": 1.94, "r2scan_rvv10_gap_without_spin_orbit_coupling_eV": 1.41, "spin_orbit_coupling_included": true, "bare_ionisation_energy_eV": 6.54, "bare_electron_affinity_eV": 4.6}, "fit": "4 cells of HfS₃(001) on 1 of CaMgC₂O₆(21-34), with [110] along [01-1-1], in 71.9 Å² and 226 atoms; the film is strained by +3.0% and −4.6% in the plane and +0.5% along its normal", "values": {"valence_offset_eV": 1.41, "conduction_offset_eV": -3.85, "work_of_separation_J_per_m2": 0.26, "shortest_distance_across_A": 2.9, "interface_dipole_eV": -0.26, "alignment": "straddling (type I), with the lower conduction edge in HfS₃ and the higher valence edge in HfS₃"}, "standard_errors": {}, "definitions": {"valence_offset_eV": "The film's valence edge less the substrate's.", "conduction_offset_eV": "The film's conduction edge less the substrate's.", "work_of_separation_J_per_m2": "The energy to part the interface into two relaxed slabs, with the film still strained.", "shortest_distance_across_A": "The shortest distance between an atom of the substrate and one of the film.", "interface_dipole_eV": "How far joining raises the film's levels against the substrate's, from where a common vacuum level puts them."}, "search": ["the learned potential PET-MAD, with D3's dispersion, relaxed 32 placings, and has a work of separation of 0.26 J/m² for this one", "CaMgC₂O₆ ends, before relaxing and in one cell of its face, in O₂, CaMgCO at 1.0 Å, CO at 1.3 Å, O₂ at 1.6 Å", "HfS₃ ends, before relaxing and in one cell of its face, in S₂, Hf at 1.6 Å, S at 2.5 Å"], "other_endings": [], "bonding": "shortest distance across 2.90 Å (S–O, the film's atom first); contacts within 1.17 times their covalent radii and 0.7 Å of both atoms' shortest: none", "structure": {"cell_A": [[5.947, 0.0, 0.0], [-2.075, 12.092, 0.0], [0.0, 0.0, 60.48]], "symbols": "O O O C Ca Mg C O O O O O O C Ca Mg C O O O O O O C Ca Mg C O O O O O O C Ca Mg C O O O O O O C Ca Mg C O O O O O O C Ca Mg C O O O O O O C Ca Mg C O O O O O O C Ca Mg C O O O O O O C Ca Mg C O O O O O O C Ca Mg C O O O O O O C Ca Mg C O O O O O O C Ca Mg C O O O O O O C Ca Mg C O O O S S Hf S S Hf S S S S Hf S S Hf S S S S Hf S S Hf S S S S Hf S S Hf S S S S Hf S S Hf S S S S Hf S S Hf S S S S Hf S S Hf S S S S Hf S S Hf S S S S Hf S S Hf S S S S Hf S S Hf S S S S Hf S S Hf S S S S Hf S S Hf S S", "substrate_atoms": 130, "positions_from_the_learned_potential_A": [[0.22, 11.26, 7.53], [1.41, 3.39, 7.96], [1.17, 5.62, 8.05], [1.04, 4.44, 8.54], [1.61, 1.2, 8.71], [0.42, 7.28, 8.73], [0.17, 10.56, 8.56], [0.01, 9.25, 8.56], [4.46, 6.89, 9.03], [3.33, 11.44, 9.28], [0.14, 11.15, 9.72], [0.47, 4.35, 9.75], [5.46, 1.53, 9.68], [5.14, 0.32, 10.05], [3.99, 9.37, 10.1], [4.75, 3.36, 10.26], [4.13, 6.4, 10.16], [3.76, 5.18, 10.3], [2.88, 2.39, 10.42], [1.21, 7.3, 10.56], [4.13, 7.2, 11.17], [4.61, 0.14, 11.22], [1.8, 9.33, 11.25], [1.23, 8.21, 11.48], [1.75, 5.15, 11.56], [0.81, 11.18, 11.59], [2.39, 2.12, 11.58], [1.87, 0.97, 11.81], [-1.01, 10.23, 12.02], [5.28, 3.12, 12.18], [2.36, 3.03, 12.49], [0.7, 7.96, 12.62], [-0.28, 5.22, 12.77], [5.18, 4.06, 13.04], [-0.14, 0.98, 13.07], [-1.18, 7.05, 13.08], [-1.57, 10.01, 13.15], [3.89, 8.86, 13.44], [2.95, 6.12, 13.44], [1.26, 11.06, 13.61], [-1.68, 10.97, 13.99], [4.65, 3.82, 14.18], [3.75, 1.07, 14.24], [1.18, 12.0, 14.49], [1.8, 8.95, 14.53], [2.84, 2.9, 14.53], [2.42, 5.89, 14.58], [1.92, 4.73, 14.83], [1.02, 1.99, 14.89], [-0.68, 6.92, 15.07], [2.34, 6.83, 15.45], [0.64, 11.77, 15.64], [-0.26, 9.03, 15.7], [-0.76, 7.86, 15.95], [-0.14, 4.81, 15.99], [-1.18, 10.85, 15.99], [0.48, 1.75, 16.04], [-0.01, 0.59, 16.29], [2.96, 9.94, 16.35], [3.33, 2.78, 16.53], [0.4, 2.69, 16.91], [-1.3, 7.63, 17.1], [3.75, 4.88, 17.16], [3.25, 3.72, 17.41], [3.87, 0.66, 17.45], [2.84, 6.71, 17.45], [2.42, 9.7, 17.5], [1.92, 8.54, 17.75], [1.02, 5.8, 17.81], [-0.68, 10.73, 17.99], [2.34, 10.64, 18.37], [2.71, 3.48, 18.56], [1.81, 0.74, 18.62], [-0.76, 11.67, 18.87], [-0.14, 8.62, 18.91], [0.9, 2.57, 18.91], [0.48, 5.56, 18.96], [-0.01, 4.4, 19.21], [5.03, 1.65, 19.27], [3.33, 6.59, 19.45], [0.4, 6.5, 19.83], [-1.3, 11.44, 20.02], [3.75, 8.69, 20.08], [3.25, 7.53, 20.33], [3.87, 4.47, 20.37], [2.84, 10.52, 20.37], [4.5, 1.42, 20.41], [4.0, 0.25, 20.67], [1.02, 9.6, 20.73], [1.4, 2.45, 20.91], [4.42, 2.34, 21.3], [2.72, 7.3, 21.47], [1.79, 4.54, 21.52], [1.29, 3.39, 21.79], [1.92, 0.36, 21.83], [0.93, 6.38, 21.86], [0.49, 9.37, 21.86], [0.02, 8.22, 22.13], [-0.92, 5.51, 22.15], [3.34, 10.47, 22.4], [0.38, 10.33, 22.71], [0.76, 3.16, 22.93], [-0.06, 0.42, 23.19], [3.26, 11.34, 23.33], [3.9, 8.26, 23.29], [4.84, 2.23, 23.34], [4.5, 5.23, 23.28], [3.97, 4.08, 23.46], [3.05, 1.21, 23.72], [1.52, 6.24, 23.83], [4.47, 6.13, 24.2], [2.7, 11.07, 24.45], [1.9, 8.33, 24.48], [1.44, 7.14, 24.75], [1.99, 4.09, 24.84], [0.89, 10.06, 24.63], [2.4, 0.95, 24.81], [0.17, 11.82, 25.22], [-0.83, 9.14, 25.06], [4.89, 2.33, 25.51], [1.81, 1.85, 25.47], [0.99, 6.86, 25.89], [0.04, 4.21, 26.04], [4.9, 3.54, 25.95], [0.1, 0.19, 26.09], [-0.85, 6.11, 26.14], [-1.53, 9.01, 26.17], [4.22, 7.83, 26.62], [3.97, 10.06, 26.73], [3.83, 4.18, 26.27], [1.16, 0.18, 52.95], [2.81, 10.41, 52.95], [0.94, 11.34, 51.41], [4.99, 0.76, 50.46], [1.95, 9.83, 49.56], [3.92, 11.34, 48.62], [4.13, 0.18, 47.09], [-0.11, 1.34, 47.07], [2.0, 9.96, 44.0], [3.72, 11.12, 44.0], [1.86, 12.05, 42.45], [-0.04, 1.46, 41.51], [2.86, 10.53, 40.6], [-1.12, 12.04, 39.66], [5.04, 0.88, 38.12], [0.74, 11.11, 38.1], [2.91, 10.66, 35.04], [-1.32, 11.82, 35.03], [4.84, 0.65, 33.49], [0.8, 11.25, 32.54], [3.78, 11.24, 31.65], [1.8, 9.71, 30.72], [0.02, 1.58, 29.07], [1.69, 11.81, 29.18], [5.1, 3.21, 52.95], [2.88, 1.34, 52.95], [1.01, 2.27, 51.41], [2.99, 3.79, 50.46], [2.02, 0.76, 49.56], [3.99, 2.27, 48.62], [2.12, 3.2, 47.09], [3.83, 4.36, 47.07], [2.07, 0.89, 44.0], [3.79, 2.05, 44.0], [1.93, 2.98, 42.45], [3.9, 4.49, 41.51], [2.93, 1.47, 40.6], [4.9, 2.97, 39.66], [3.03, 3.9, 38.12], [0.8, 2.04, 38.1], [2.98, 1.59, 35.04], [4.7, 2.75, 35.03], [2.84, 3.68, 33.49], [0.87, 2.16, 32.52], [3.85, 2.17, 31.64], [1.88, 0.65, 30.68], [3.9, 4.6, 29.28], [1.74, 2.74, 29.13], [3.09, 6.23, 52.95], [0.87, 4.36, 52.95], [4.96, 5.3, 51.41], [0.98, 6.81, 50.46], [0.01, 3.79, 49.56], [1.98, 5.3, 48.62], [0.12, 6.22, 47.09], [1.83, 7.39, 47.07], [0.06, 3.91, 44.0], [1.78, 5.07, 44.0], [-0.08, 6.0, 42.45], [1.89, 7.51, 41.51], [0.92, 4.49, 40.6], [2.89, 6.0, 39.66], [1.03, 6.92, 38.12], [4.75, 5.06, 38.1], [0.97, 4.61, 35.04], [2.69, 5.77, 35.03], [0.83, 6.7, 33.49], [4.82, 5.18, 32.55], [1.82, 5.19, 31.64], [-0.13, 3.68, 30.68], [1.99, 7.66, 29.14], [-0.35, 5.78, 29.07], [1.09, 9.25, 52.95], [-1.13, 7.39, 52.95], [2.95, 8.32, 51.41], [-1.02, 9.83, 50.46], [3.95, 6.81, 49.56], [-0.02, 8.32, 48.62], [4.06, 9.25, 47.09], [-0.18, 10.41, 47.07], [4.0, 6.94, 44.0], [-0.22, 8.09, 44.0], [3.86, 9.02, 42.45], [-0.11, 10.53, 41.51], [-1.08, 7.51, 40.6], [0.89, 9.02, 39.66], [-0.98, 9.95, 38.12], [2.74, 8.08, 38.1], [-1.03, 7.64, 35.04], [0.69, 8.79, 35.03], [-1.17, 9.72, 33.49], [2.8, 8.21, 32.58], [-0.17, 8.21, 31.66], [3.79, 6.72, 30.73], [-0.04, 10.66, 29.1], [3.69, 8.82, 29.33]], "relaxed_positions_A": [[0.22, 11.26, 7.53], [1.41, 3.39, 7.96], [1.17, 5.62, 8.05], [1.04, 4.44, 8.54], [1.61, 1.2, 8.71], [0.42, 7.28, 8.73], [0.17, 10.56, 8.56], [0.01, 9.25, 8.56], [4.46, 6.89, 9.03], [3.33, 11.44, 9.28], [0.14, 11.15, 9.72], [0.47, 4.35, 9.75], [5.46, 1.53, 9.68], [5.14, 0.32, 10.05], [3.99, 9.37, 10.1], [4.75, 3.36, 10.26], [4.13, 6.4, 10.16], [3.76, 5.18, 10.3], [2.88, 2.39, 10.42], [1.21, 7.3, 10.56], [4.13, 7.2, 11.17], [4.61, 0.14, 11.22], [1.8, 9.33, 11.25], [1.23, 8.21, 11.48], [1.75, 5.15, 11.56], [0.81, 11.18, 11.59], [2.39, 2.12, 11.58], [1.87, 0.97, 11.81], [-1.01, 10.23, 12.02], [5.28, 3.12, 12.18], [2.36, 3.03, 12.49], [0.7, 7.96, 12.62], [-0.28, 5.22, 12.77], [5.18, 4.06, 13.04], [-0.14, 0.98, 13.07], [-1.18, 7.05, 13.08], [-1.57, 10.01, 13.15], [3.89, 8.86, 13.44], [2.95, 6.12, 13.44], [1.26, 11.06, 13.61], [-1.68, 10.97, 13.99], [4.65, 3.82, 14.18], [3.75, 1.07, 14.24], [1.18, 12.0, 14.49], [1.8, 8.95, 14.53], [2.84, 2.9, 14.53], [2.42, 5.89, 14.58], [1.92, 4.73, 14.83], [1.02, 1.99, 14.89], [-0.68, 6.92, 15.07], [2.34, 6.83, 15.45], [0.64, 11.77, 15.64], [-0.26, 9.03, 15.7], [-0.76, 7.86, 15.95], [-0.14, 4.81, 15.99], [-1.18, 10.85, 15.99], [0.48, 1.75, 16.04], [-0.01, 0.59, 16.29], [2.96, 9.94, 16.35], [3.33, 2.78, 16.53], [0.4, 2.69, 16.91], [-1.3, 7.63, 17.1], [3.75, 4.88, 17.16], [3.25, 3.72, 17.41], [3.87, 0.66, 17.45], [2.84, 6.71, 17.45], [2.42, 9.7, 17.5], [1.92, 8.54, 17.75], [1.02, 5.8, 17.81], [-0.68, 10.73, 17.99], [2.34, 10.64, 18.37], [2.71, 3.48, 18.56], [1.81, 0.74, 18.62], [-0.76, 11.67, 18.87], [-0.14, 8.62, 18.91], [0.9, 2.57, 18.91], [0.48, 5.56, 18.96], [-0.01, 4.4, 19.21], [5.03, 1.65, 19.27], [3.33, 6.59, 19.45], [0.4, 6.5, 19.83], [-1.3, 11.44, 20.02], [3.75, 8.69, 20.08], [3.25, 7.53, 20.33], [3.87, 4.47, 20.37], [2.84, 10.52, 20.37], [4.5, 1.42, 20.41], [4.0, 0.25, 20.67], [1.02, 9.6, 20.73], [1.4, 2.45, 20.91], [4.41, 2.34, 21.3], [2.72, 7.3, 21.47], [1.79, 4.54, 21.53], [1.3, 3.39, 21.79], [1.92, 0.36, 21.82], [0.92, 6.38, 21.85], [0.47, 9.37, 21.86], [-0.0, 8.22, 22.13], [-0.92, 5.51, 22.14], [3.34, 10.47, 22.39], [0.36, 10.33, 22.71], [0.75, 3.16, 22.93], [-0.06, 0.41, 23.22], [3.26, 11.33, 23.33], [3.89, 8.28, 23.28], [4.84, 2.23, 23.34], [4.48, 5.24, 23.27], [3.96, 4.09, 23.46], [3.05, 1.2, 23.72], [1.49, 6.23, 23.83], [4.43, 6.14, 24.18], [2.68, 11.05, 24.44], [1.89, 8.33, 24.47], [1.42, 7.15, 24.75], [1.98, 4.1, 24.83], [0.87, 10.05, 24.63], [2.39, 0.95, 24.81], [0.16, 11.82, 25.23], [-0.86, 9.15, 25.06], [4.88, 2.34, 25.51], [1.79, 1.85, 25.47], [0.96, 6.89, 25.89], [0.03, 4.23, 26.04], [4.88, 3.56, 25.95], [0.07, 0.2, 26.02], [-0.87, 6.12, 26.11], [-1.56, 9.02, 26.17], [4.19, 7.84, 26.62], [3.93, 10.07, 26.73], [3.82, 4.2, 26.27], [1.18, 0.19, 52.99], [2.84, 10.42, 52.98], [0.97, 11.35, 51.44], [5.02, 0.77, 50.5], [1.97, 9.84, 49.6], [3.94, 11.35, 48.66], [4.15, 0.19, 47.12], [-0.08, 1.35, 47.1], [2.02, 9.97, 44.03], [3.74, 11.13, 44.03], [1.88, 12.06, 42.49], [-0.02, 1.48, 41.54], [2.89, 10.54, 40.64], [-1.09, 12.05, 39.69], [5.07, 0.89, 38.15], [0.76, 11.12, 38.14], [2.94, 10.67, 35.07], [-1.29, 11.83, 35.07], [4.87, 0.66, 33.52], [0.82, 11.26, 32.57], [3.8, 11.25, 31.67], [1.83, 9.72, 30.73], [0.04, 1.61, 29.08], [1.74, 11.82, 29.19], [5.12, 3.22, 52.99], [2.9, 1.35, 52.98], [1.04, 2.29, 51.44], [3.01, 3.8, 50.5], [2.04, 0.77, 49.6], [4.01, 2.28, 48.66], [2.15, 3.21, 47.12], [3.86, 4.37, 47.1], [2.09, 0.9, 44.03], [3.81, 2.06, 44.03], [1.95, 2.99, 42.49], [3.92, 4.5, 41.54], [2.96, 1.48, 40.64], [4.93, 2.98, 39.69], [3.06, 3.91, 38.15], [0.83, 2.05, 38.14], [3.01, 1.6, 35.07], [4.72, 2.76, 35.07], [2.86, 3.69, 33.52], [0.89, 2.17, 32.55], [3.87, 2.17, 31.66], [1.91, 0.66, 30.69], [3.94, 4.63, 29.27], [1.78, 2.75, 29.15], [3.12, 6.24, 52.99], [0.9, 4.37, 52.98], [4.98, 5.31, 51.44], [1.01, 6.82, 50.5], [0.04, 3.8, 49.6], [2.01, 5.31, 48.66], [0.14, 6.23, 47.12], [1.85, 7.4, 47.1], [0.09, 3.92, 44.03], [1.81, 5.08, 44.03], [-0.05, 6.01, 42.49], [1.92, 7.52, 41.54], [0.95, 4.5, 40.64], [2.92, 6.01, 39.69], [1.05, 6.93, 38.15], [4.77, 5.07, 38.14], [1.0, 4.62, 35.07], [2.72, 5.78, 35.07], [0.86, 6.71, 33.52], [4.84, 5.19, 32.58], [1.85, 5.21, 31.67], [-0.11, 3.7, 30.7], [2.02, 7.69, 29.12], [-0.29, 5.78, 29.11], [1.11, 9.26, 52.99], [-1.11, 7.4, 52.98], [2.98, 8.33, 51.44], [-1.0, 9.84, 50.5], [3.98, 6.82, 49.6], [0.0, 8.33, 48.66], [4.08, 9.26, 47.12], [-0.15, 10.42, 47.1], [4.03, 6.95, 44.03], [-0.2, 8.1, 44.03], [3.89, 9.03, 42.49], [-0.09, 10.54, 41.54], [-1.06, 7.52, 40.64], [0.91, 9.03, 39.69], [-0.95, 9.96, 38.15], [2.77, 8.1, 38.14], [-1.01, 7.65, 35.07], [0.71, 8.8, 35.07], [-1.15, 9.73, 33.52], [2.82, 8.22, 32.6], [-0.14, 8.22, 31.68], [3.82, 6.73, 30.74], [-0.01, 10.69, 29.11], [3.75, 8.82, 29.34]], "largest_force_eV_per_A": 0.124}, "notes_on_the_results": {"warnings": ["The joined cell has rearranged, moving an atom of O in CaMgC₂O₆ by 2.0 Å, and another search could end elsewhere.", "Alone, the slab of CaMgC₂O₆ has rearranged, moving an atom of O by 2.0 Å, much as in the joined cell. Its bare levels are that slab's, and the work is measured against it."]}, "run_times": ["structure search with the learned potential PET-MAD and D3 (226 atoms): 1,285 s on 16 vCPUs (AMD EPYC).", "r²SCAN+rVV10 potentials and edges of a bulk crystal in our DFT code, 2 runs (8 to 10 atoms): 6 to 7 s each on 16 vCPUs (AMD EPYC, Intel Xeon).", "HSE06 band edges of a bulk crystal in our DFT code, 2 runs (8 to 10 atoms): 7 to 13 s each on 16 vCPUs (Intel Xeon).", "r²SCAN+rVV10 relaxation of a slab in our DFT code, 3 runs (96 to 226 atoms): 153 to 1,684 s each on 16 vCPUs (AMD EPYC).", "r²SCAN+rVV10 single point of a slab in our DFT code, 3 runs (96 to 226 atoms): 65 to 396 s each on 16 vCPUs (AMD EPYC)."]}